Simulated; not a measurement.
{"material": "Fd-3m TiW(110) [bcc (110)] on Cmce BaSiN₂(010)", "family": "metals on semiconductors and insulators", "design": {"substrate": "BaSiN2", "film": "TiW", "fit": 1}, "method": "One abrupt interface between two stoichiometric slabs in vacuum, at 0 K, with the film strained to the substrate. Indices are on the axes of each space group's standard setting. Each crystal was relaxed beforehand in r²SCAN+rVV10 in VASP. The learned potential PET-MAD ranked its faces and endings, and with D3 chose the arrangement, and but for magnetic metals and some other magnets set the film's thinning and inner displacements and each slab's far face, which DFT holds as they are. r²SCAN+rVV10 in our DFT code (PAW, 480 eV, dipole correction) relaxed up to 6 Å on each side of the interface, and the same atoms of each slab alone, for up to three pairs of endings. The values are those of the pair with the highest work of separation less the cost of its two cuts, which is the potential's less what the bare slabs gain in DFT. Band edges are those of the unstrained bulk crystals in HSE06, plus any spin–orbit shift from r²SCAN in VASP, lined up by the atoms' potentials in each slab's middle, and followed to the interface along any field there.", "check_against_measurements": {"summary": "The barriers were compared with published measurements on 249 pairs, whatever face was measured and with a pair's two barriers related by its measured gap, and were 0.45 eV off for electrons and 0.53 for holes (root mean square), with the largest misses on wide gaps. Their differences between two substrates under one metal beat predicting none, though for electrons only narrowly without the gaps of over 5 eV, but those between two metals on one substrate didn't: they were 0.44 eV off against 0.38, though 70% of those measured at 0.2 eV or more had the right sign. The works were compared with those of 62 pairs, mostly from liquid drops on ceramics or glass and then raised by 28% (the median by which the solid metals' calculated surface energies exceed their liquids' measured surface tensions), and were 0.76 J/m² too high on average, most of all on nitrides, SiC and diamond, and their differences were worse than predicting none (1.04 against 0.54 J/m²). The dipole is unchecked. Where two metals' barriers were calculated to differ by 0.65 eV or more, the measured difference was typically a third of that, so a ranking of metals is the calculation's, and may not hold in real contacts. The 25 electron barriers that were calculated at 0.6 eV or less, with 1.5 eV or more for holes, were 0.5 eV too low on average. About a fifth of the library was added after this comparison: most of its magnets, ordered alloys and semimetals, every crystal of over 24 atoms, and those with Pr, Nd or a noble gas. Eleven electron barriers with those metals, seven of them Cr's, were then 0.77 eV off, or 0.43 without Cr on BN, which was 2.2 eV too low. Three more were stopped unfinished.", "properties": {"electron barrier": {"bar": "missed, with an error in a change of substrate of 0.63 eV, against a bar of 0.40 and 1.31 for predicting no change", "least_change_taken_as_resolved": "0.65 eV"}, "hole barrier": {"bar": "missed, with an error in a change of substrate of 0.80 eV, against a bar of 0.40 and 1.71 for predicting no change", "least_change_taken_as_resolved": "0.8 eV"}}, "failed": {"a barrier's change between two metals on one substrate": "an error of 0.44 eV, against a bar of 0.40 and 0.38 for predicting no change", "work of separation": "an error in a change of 1.04 J/m², against a bar of 0.45 and 0.54 for predicting no change"}}, "known_limit": "Against measurements of liquid metals on crystals with a gap, this method's works of separation did worse than predicting no change. They are those of ideal, clean faces, and can be many times the measured ones, above all on diamond, SiC and nitrides. Our DFT code often warns that a k-mesh, which is shifted off Γ, lacks the crystal's symmetry. For 107 bulk crystals with that warning, the HSE06 gaps were within 0.1 eV of VASP's. Its effect on the slabs is untested.", "warnings": ["TiW is a small ordered cell, which stands for a crystal whose mixed atoms are usually disordered.", "Nothing tests how far the two crystals would react in time, or whether this interface could be grown. Other faces, endings or oxygen contents can give very different values."], "caution": "Some of these results are doubtful; see the notes after them.", "substrate": {"formula": "BaSiN2", "space_group": "Cmce", "lattice_lengths_A": [5.599, 11.371, 7.574], "face": "(010)", "cells_in_the_ending": 1, "outer_planes_before_relaxing": "Ba₂, N₄ at 0.7 Å, Si₂ at 1.3 Å, Si₂ at 2.4 Å", "on_the_relaxed_bare_face": "each element's outermost atom lies at a depth of 0.0 Å for Ba, 0.6 Å for N and 1.2 Å for Si", "hse06_gap_eV": 4.14, "r2scan_rvv10_gap_without_spin_orbit_coupling_eV": 3.4, "spin_orbit_coupling_included": true, "bare_ionisation_energy_eV": 2.33, "bare_electron_affinity_eV": -1.81}, "film": {"formula": "TiW", "space_group": "Fd-3m", "lattice_lengths_A": [6.341, 6.341, 6.341], "face": "(110)", "cells_in_the_ending": 1, "outer_planes_before_relaxing": "Ti₂W₂, Ti₂W₂ at 2.2 Å", "on_the_relaxed_bare_face": "each element's outermost atom lies at a depth of 0.0 Å for Ti and 0.2 Å for W", "note": "The lattice lengths are the unstrained crystal's, and the bare levels the strained film's.", "bare_work_function_eV": 4.63}, "fit": "3 cells of TiW(110) on 2 of BaSiN₂(010), with [1-1-2] along [001], in 84.8 Å² and 200 atoms; the film is strained by +2.0% and −2.5% in the plane and +0.5% along its normal", "values": {"electron_barrier_eV": 3.69, "hole_barrier_eV": 0.45, "work_of_separation_J_per_m2": 0.69, "shortest_distance_across_A": 3.56, "interface_dipole_eV": 2.75}, "standard_errors": {"electron_barrier_eV": 0.2, "hole_barrier_eV": 0.2, "interface_dipole_eV": 0.2}, "definitions": {"electron_barrier_eV": "The substrate's conduction edge less the Fermi level.", "hole_barrier_eV": "The Fermi level less the substrate's valence edge.", "work_of_separation_J_per_m2": "The energy to part the interface into two relaxed slabs, with the film still strained.", "shortest_distance_across_A": "The shortest distance between an atom of the substrate and one of the film.", "interface_dipole_eV": "How far joining raises the film's levels against the substrate's, from where a common vacuum level puts them.", "standard_errors": "Rough allowances for tied endings, a field in a slab, charge in r²SCAN's bands or a semimetal's gap on the k-mesh. They aren't statistical, and leave out the method's own error."}, "search": ["the learned potential PET-MAD, with D3's dispersion, relaxed 32 placings, and has a work of separation of 0.64 J/m² for this one", "BaSiN₂ ends, before relaxing and in one cell of its face, in Ba₂, N₄ at 0.7 Å, Si₂ at 1.3 Å, Si₂ at 2.4 Å", "TiW ends, before relaxing and in one cell of its face, in Ti₂W₂, Ti₂W₂ at 2.2 Å", "TiW's indices are on its ordered cell's axes, and its (110) is the (110) face of its parent bcc"], "other_endings": [], "bonding": "shortest distance across 3.56 Å (Ti–Ba, the film's atom first); contacts within 1.17 times their covalent radii and 0.7 Å of both atoms' shortest: Ti–Ba 8.3 per nm² at 3.56–4.31 Å, W–Ba 3.5 per nm² at 3.64–4.19 Å", "structure": {"cell_A": [[0.0, 7.574, 0.0], [-11.199, 0.0, 0.0], [0.0, 0.0, 50.4]], "symbols": "Ba Ba N N N N Si Si Si Si N N N N Ba Ba Ba Ba N N N N Si Si Si Si N N N N Ba Ba Ba Ba N N N N Si Si Si Si N N N N Ba Ba Ba Ba N N N N Si Si Si Si N N N N Ba Ba Ba Ba N N N N Si Si Si Si N N N N Ba Ba Ba Ba N N N N Si Si Si Si N N N N Ba Ba Ba Ba N N N N Si Si Si Si N N N N Ba Ba Ba Ba N N N N Si Si Si Si N N N N Ba Ba Ti Ti W W Ti Ti W W Ti Ti W W Ti Ti W W Ti Ti W W Ti Ti W W Ti Ti W W Ti Ti W W Ti Ti W W Ti Ti W W Ti Ti W W Ti Ti W W Ti Ti W W Ti Ti W W Ti Ti W W Ti Ti W W Ti Ti W W Ti Ti W W", "substrate_atoms": 128, "positions_from_the_learned_potential_A": [[-2.79, 0.37, 7.45], [-5.6, 3.43, 7.44], [-2.8, 3.13, 8.16], [-5.6, 0.67, 8.15], [-4.2, 5.69, 8.24], [-1.4, 5.69, 8.24], [-2.8, 4.82, 8.72], [-5.6, 6.56, 8.72], [-2.8, 2.72, 9.88], [-11.2, 1.09, 9.88], [-1.4, 1.9, 10.44], [-4.2, 1.9, 10.44], [-2.8, 4.39, 10.45], [-5.6, 6.99, 10.45], [-2.8, 7.06, 11.17], [-11.2, 4.32, 11.18], [-5.6, 0.49, 13.12], [-2.8, 3.3, 13.12], [-5.6, 3.18, 13.84], [-2.8, 0.61, 13.84], [-1.4, 5.68, 13.89], [-4.2, 5.68, 13.89], [-5.6, 4.85, 14.43], [-2.8, 6.51, 14.43], [-0.0, 2.72, 15.55], [-2.8, 1.06, 15.55], [-4.2, 1.89, 16.1], [-1.4, 1.89, 16.1], [-5.6, 4.4, 16.15], [-2.8, 6.96, 16.15], [-0.0, 7.08, 16.86], [-2.8, 4.28, 16.86], [-2.8, 0.49, 18.81], [-5.6, 3.3, 18.81], [-2.8, 3.18, 19.52], [-5.6, 0.61, 19.52], [-4.2, 5.68, 19.57], [-1.4, 5.68, 19.57], [-2.8, 4.85, 20.12], [-5.6, 6.51, 20.12], [-2.8, 2.72, 21.24], [-0.0, 1.06, 21.24], [-1.4, 1.89, 21.78], [-4.2, 1.89, 21.78], [-2.8, 4.4, 21.83], [-5.6, 6.96, 21.83], [-2.8, 7.08, 22.55], [-0.0, 4.28, 22.55], [-5.6, 0.5, 24.54], [-2.8, 3.26, 24.54], [-5.59, 3.16, 25.22], [-2.83, 0.58, 25.22], [-1.4, 5.69, 25.18], [-4.2, 5.66, 25.19], [-5.6, 4.85, 25.78], [-2.81, 6.47, 25.79], [-0.01, 2.77, 26.92], [-2.81, 1.01, 26.96], [-4.21, 1.87, 27.45], [-1.4, 1.89, 27.37], [-5.61, 4.43, 27.49], [-2.8, 6.9, 27.5], [-11.17, 7.26, 28.34], [-2.77, 4.14, 28.37], [-8.39, 0.37, 7.45], [-11.19, 3.43, 7.44], [-8.4, 3.13, 8.16], [-0.0, 0.67, 8.15], [-9.8, 5.69, 8.24], [-7.0, 5.69, 8.24], [-8.4, 4.82, 8.72], [-11.2, 6.56, 8.72], [-8.4, 2.72, 9.88], [-5.6, 1.09, 9.88], [-7.0, 1.9, 10.44], [-9.8, 1.9, 10.44], [-8.4, 4.39, 10.45], [-11.2, 6.99, 10.45], [-8.4, 7.06, 11.17], [-5.6, 4.32, 11.18], [-11.2, 0.49, 13.12], [-8.4, 3.3, 13.12], [0.0, 3.18, 13.84], [-8.4, 0.61, 13.84], [-7.0, 5.68, 13.89], [-9.8, 5.68, 13.89], [-11.2, 4.85, 14.43], [-8.4, 6.51, 14.43], [-5.6, 2.72, 15.55], [-8.4, 1.06, 15.55], [-9.8, 1.89, 16.1], [-7.0, 1.89, 16.1], [0.0, 4.4, 16.15], [-8.4, 6.96, 16.15], [-5.6, 7.08, 16.86], [-8.4, 4.28, 16.86], [-8.4, 0.49, 18.81], [-11.2, 3.3, 18.81], [-8.4, 3.18, 19.52], [0.0, 0.61, 19.52], [-9.8, 5.68, 19.57], [-7.0, 5.68, 19.57], [-8.4, 4.85, 20.12], [-11.2, 6.51, 20.12], [-8.4, 2.72, 21.24], [-5.6, 1.06, 21.24], [-7.0, 1.89, 21.78], [-9.8, 1.89, 21.78], [-8.4, 4.4, 21.83], [0.0, 6.96, 21.83], [-8.4, 7.08, 22.55], [-5.6, 4.28, 22.55], [-0.01, 0.52, 24.54], [-8.4, 3.25, 24.52], [-0.01, 3.2, 25.18], [-8.38, 0.58, 25.18], [-7.0, 5.65, 25.19], [-9.8, 5.68, 25.16], [-0.0, 4.88, 25.76], [-8.4, 6.47, 25.76], [-5.6, 2.75, 26.97], [-8.4, 1.01, 26.92], [-9.8, 1.88, 27.34], [-7.01, 1.88, 27.42], [-11.19, 4.44, 27.48], [-8.42, 6.9, 27.46], [-5.64, 7.15, 28.34], [-8.42, 4.14, 28.27], [-7.84, 0.6, 42.96], [-10.66, 0.57, 42.96], [-1.31, 5.63, 42.78], [-9.72, 5.62, 42.77], [-0.39, 6.9, 40.67], [-10.65, 4.37, 40.67], [-8.78, 6.9, 40.71], [-9.72, 1.84, 40.71], [-7.85, 0.58, 38.44], [-10.65, 0.59, 38.44], [-1.32, 5.63, 38.44], [-9.72, 5.63, 38.44], [-0.38, 6.89, 36.19], [-10.65, 4.37, 36.18], [-8.79, 6.89, 36.2], [-9.71, 1.85, 36.2], [-7.85, 0.58, 33.94], [-10.64, 0.59, 33.98], [-1.32, 5.63, 33.95], [-9.72, 5.62, 33.91], [-0.34, 6.91, 31.82], [-10.68, 4.34, 31.62], [-8.77, 6.89, 31.8], [-9.72, 1.82, 31.83], [-0.37, 3.12, 42.96], [-3.19, 3.09, 42.96], [-5.04, 0.58, 42.78], [-2.25, 0.57, 42.77], [-4.12, 1.85, 40.67], [-3.19, 6.89, 40.67], [-1.32, 1.85, 40.71], [-2.26, 4.36, 40.71], [-0.39, 3.11, 38.44], [-3.19, 3.11, 38.44], [-5.05, 0.58, 38.44], [-2.25, 0.58, 38.44], [-4.13, 1.84, 36.18], [-3.18, 6.9, 36.18], [-1.33, 1.84, 36.2], [-2.25, 4.37, 36.21], [-0.38, 3.1, 33.95], [-3.2, 3.09, 33.97], [-5.04, 0.6, 33.91], [-2.25, 0.57, 33.91], [-4.1, 1.87, 31.62], [-3.16, 6.87, 31.61], [-1.31, 1.85, 31.83], [-2.28, 4.34, 31.9], [-4.11, 5.65, 42.96], [-6.92, 5.62, 42.96], [-8.78, 3.11, 42.78], [-5.99, 3.1, 42.77], [-7.85, 4.37, 40.67], [-6.92, 1.84, 40.67], [-5.05, 4.38, 40.71], [-5.99, 6.89, 40.71], [-4.12, 5.63, 38.44], [-6.92, 5.63, 38.44], [-8.79, 3.11, 38.44], [-5.98, 3.11, 38.44], [-7.86, 4.37, 36.19], [-6.92, 1.85, 36.18], [-5.06, 4.37, 36.2], [-5.98, 6.9, 36.2], [-4.12, 5.64, 33.96], [-6.92, 5.63, 33.99], [-8.79, 3.1, 33.93], [-5.99, 3.1, 33.9], [-7.84, 4.39, 31.79], [-6.94, 1.82, 31.6], [-5.03, 4.38, 31.83], [-5.99, 6.87, 31.88]], "relaxed_positions_A": [[-2.79, 0.37, 7.45], [-5.6, 3.43, 7.44], [-2.8, 3.13, 8.16], [-5.6, 0.67, 8.15], [-4.2, 5.69, 8.24], [-1.4, 5.69, 8.24], [-2.8, 4.82, 8.72], [-5.6, 6.56, 8.72], [-2.8, 2.72, 9.88], [-11.2, 1.09, 9.88], [-1.4, 1.9, 10.44], [-4.2, 1.9, 10.44], [-2.8, 4.39, 10.45], [-5.6, 6.99, 10.45], [-2.8, 7.06, 11.17], [-11.2, 4.32, 11.18], [-5.6, 0.49, 13.12], [-2.8, 3.3, 13.12], [-5.6, 3.18, 13.84], [-2.8, 0.61, 13.84], [-1.4, 5.68, 13.89], [-4.2, 5.68, 13.89], [-5.6, 4.85, 14.43], [-2.8, 6.51, 14.43], [0.0, 2.72, 15.55], [-2.8, 1.06, 15.55], [-4.2, 1.89, 16.1], [-1.4, 1.89, 16.1], [-5.6, 4.4, 16.15], [-2.8, 6.96, 16.15], [0.0, 7.08, 16.86], [-2.8, 4.28, 16.86], [-2.8, 0.49, 18.81], [-5.6, 3.3, 18.81], [-2.8, 3.18, 19.52], [-5.6, 0.61, 19.52], [-4.2, 5.68, 19.57], [-1.4, 5.68, 19.57], [-2.8, 4.85, 20.12], [-5.6, 6.51, 20.12], [-2.8, 2.72, 21.24], [0.0, 1.06, 21.24], [-1.4, 1.89, 21.78], [-4.2, 1.89, 21.78], [-2.8, 4.4, 21.83], [-5.6, 6.96, 21.83], [-2.8, 7.08, 22.55], [0.0, 4.28, 22.55], [-5.6, 0.52, 24.51], [-2.8, 3.26, 24.52], [-5.59, 3.18, 25.2], [-2.83, 0.58, 25.21], [-1.4, 5.7, 25.19], [-4.2, 5.67, 25.2], [-5.6, 4.86, 25.78], [-2.81, 6.48, 25.79], [-0.0, 2.78, 26.91], [-2.81, 1.01, 26.95], [-4.2, 1.88, 27.41], [-1.4, 1.9, 27.32], [-5.61, 4.44, 27.48], [-2.8, 6.91, 27.5], [-11.17, 7.23, 28.28], [-2.78, 4.16, 28.31], [-8.39, 0.37, 7.45], [-11.19, 3.43, 7.44], [-8.4, 3.13, 8.16], [-0.0, 0.67, 8.15], [-9.8, 5.69, 8.24], [-7.0, 5.69, 8.24], [-8.4, 4.82, 8.72], [-11.2, 6.56, 8.72], [-8.4, 2.72, 9.88], [-5.6, 1.09, 9.88], [-7.0, 1.9, 10.44], [-9.8, 1.9, 10.44], [-8.4, 4.39, 10.45], [-11.2, 6.99, 10.45], [-8.4, 7.06, 11.17], [-5.6, 4.32, 11.18], [-11.2, 0.49, 13.12], [-8.4, 3.3, 13.12], [0.0, 3.18, 13.84], [-8.4, 0.61, 13.84], [-7.0, 5.68, 13.89], [-9.8, 5.68, 13.89], [-11.2, 4.85, 14.43], [-8.4, 6.51, 14.43], [-5.6, 2.72, 15.55], [-8.4, 1.06, 15.55], [-9.8, 1.89, 16.1], [-7.0, 1.89, 16.1], [0.0, 4.4, 16.15], [-8.4, 6.96, 16.15], [-5.6, 7.08, 16.86], [-8.4, 4.28, 16.86], [-8.4, 0.49, 18.81], [-11.2, 3.3, 18.81], [-8.4, 3.18, 19.52], [0.0, 0.61, 19.52], [-9.8, 5.68, 19.57], [-7.0, 5.68, 19.57], [-8.4, 4.85, 20.12], [-11.2, 6.51, 20.12], [-8.4, 2.72, 21.24], [-5.6, 1.06, 21.24], [-7.0, 1.89, 21.78], [-9.8, 1.89, 21.78], [-8.4, 4.4, 21.83], [0.0, 6.96, 21.83], [-8.4, 7.08, 22.55], [-5.6, 4.28, 22.55], [-0.01, 0.53, 24.51], [-8.4, 3.25, 24.5], [-0.01, 3.22, 25.17], [-8.38, 0.57, 25.16], [-7.0, 5.65, 25.18], [-9.8, 5.68, 25.16], [-0.0, 4.89, 25.76], [-8.4, 6.47, 25.75], [-5.6, 2.76, 26.95], [-8.4, 1.0, 26.91], [-9.8, 1.89, 27.29], [-7.0, 1.88, 27.35], [-11.19, 4.45, 27.47], [-8.41, 6.9, 27.45], [-5.65, 7.14, 28.28], [-8.41, 4.16, 28.24], [-7.84, 0.6, 42.96], [-10.65, 0.56, 42.96], [-1.31, 5.63, 42.78], [-9.71, 5.62, 42.77], [-0.38, 6.9, 40.67], [-10.65, 4.37, 40.67], [-8.78, 6.9, 40.71], [-9.72, 1.84, 40.71], [-7.85, 0.58, 38.44], [-10.65, 0.58, 38.44], [-1.32, 5.63, 38.44], [-9.71, 5.63, 38.44], [-0.38, 6.88, 36.19], [-10.65, 4.38, 36.18], [-8.78, 6.9, 36.21], [-9.71, 1.85, 36.2], [-7.85, 0.59, 33.96], [-10.64, 0.59, 33.99], [-1.32, 5.64, 33.97], [-9.71, 5.62, 33.94], [-0.34, 6.91, 31.8], [-10.69, 4.34, 31.66], [-8.77, 6.91, 31.84], [-9.74, 1.81, 31.85], [-0.37, 3.12, 42.96], [-3.19, 3.09, 42.96], [-5.04, 0.58, 42.78], [-2.25, 0.57, 42.77], [-4.12, 1.85, 40.67], [-3.18, 6.89, 40.67], [-1.31, 1.85, 40.71], [-2.25, 4.36, 40.71], [-0.38, 3.11, 38.44], [-3.18, 3.11, 38.44], [-5.05, 0.58, 38.44], [-2.25, 0.58, 38.44], [-4.12, 1.84, 36.17], [-3.18, 6.9, 36.18], [-1.32, 1.85, 36.21], [-2.25, 4.37, 36.21], [-0.38, 3.1, 33.95], [-3.2, 3.08, 33.98], [-5.04, 0.6, 33.94], [-2.25, 0.57, 33.94], [-4.1, 1.88, 31.62], [-3.18, 6.88, 31.64], [-1.28, 1.86, 31.86], [-2.3, 4.34, 31.92], [-4.1, 5.65, 42.96], [-6.92, 5.61, 42.96], [-8.77, 3.11, 42.78], [-5.98, 3.1, 42.77], [-7.85, 4.37, 40.67], [-6.92, 1.84, 40.67], [-5.04, 4.38, 40.71], [-5.98, 6.88, 40.71], [-4.11, 5.63, 38.44], [-6.91, 5.63, 38.44], [-8.78, 3.11, 38.44], [-5.98, 3.11, 38.44], [-7.86, 4.36, 36.18], [-6.91, 1.86, 36.18], [-5.05, 4.37, 36.21], [-5.98, 6.9, 36.21], [-4.11, 5.64, 33.95], [-6.91, 5.64, 34.0], [-8.78, 3.11, 33.95], [-5.98, 3.1, 33.93], [-7.81, 4.43, 31.79], [-6.96, 1.83, 31.64], [-5.01, 4.4, 31.85], [-6.01, 6.87, 31.9]], "largest_force_eV_per_A": 0.036}, "notes_on_the_results": {"warnings": ["Alone, the slab of BaSiN₂ has states deep in its gap, as a face that isn't fully reconstructed does. Its bare levels, the dipole and the work may therefore be far from a real surface's, and so may the line-up where the crystals hardly bond.", "The Fermi level has reached r²SCAN's own valence band, whose carriers hold it back, so the barriers are less sure. The edges are read just behind the relaxed atoms."]}, "run_times": ["structure search with the learned potential PET-MAD and D3 (200 atoms): 347 s on 16 vCPUs (AMD EPYC).", "r²SCAN+rVV10 potentials and edges of a bulk crystal in our DFT code (16 atoms): 5 s on 16 vCPUs (AMD EPYC).", "HSE06 band edges of a bulk crystal in our DFT code (16 atoms): 11 s on 16 vCPUs (Intel Xeon).", "r²SCAN+rVV10 relaxation of a slab in our DFT code, 3 runs (72 to 200 atoms): 92 to 610 s each on 16 vCPUs (AMD EPYC).", "r²SCAN+rVV10 single point of a slab in our DFT code (200 atoms): 463 s on 60 vCPUs (Intel Xeon).", "r²SCAN+rVV10 single point of a slab in our DFT code, 2 runs (72 to 128 atoms): 47 to 168 s each on 16 vCPUs (AMD EPYC, Intel Xeon)."]}